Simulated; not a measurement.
{"formula": "Rb2MgFeH6", "space_group": "P-3m1", "property": "phonon spectrum", "method": {"name": "harmonic phonons by finite displacements in r²SCAN", "program": "The DFT code for the forces and phonopy 4.13 for the interpolation, with our own scripts for the force constants and sums", "known_error": "In our tests of r²SCAN on insulators without moments, the highest optical frequency at Γ, without any longitudinal shift, was typically 1.3% from the measured one (91 crystals) and the entropy at 298 K 1.2% (62), with nine in ten within about 6 and 4%, but one soft polar mode was 30% too low."}, "notes": ["The force constants are from frozen waves at 6 distinct wavevectors, on a superlattice that is at least 12 Å across.", "The LO–TO splitting is from Born charges and ε∞ found by perturbation theory with r²SCAN.", "The sums over the modes are given whether or not the crystal survives to each temperature, and leave out anharmonicity and thermal expansion.", "An instability between the calculated wavevectors could be missed, as could a weak one to a uniform strain.", "The Debye temperature is that of a Debye spectrum with the same mean frequency, and can lie far from the usual one, which rests on the sound waves.", "The dispersion's lines are in the reciprocal axes of the conventional cell, and run from Γ up to the wave that doubles the primitive cell. A point with * is interpolated, which is least sure for the lowest branches, and can make a real mode imaginary. At ζ = 0 the longitudinal modes have their shift for that direction.", "The remaining notes are on the crystal's structure and ground state.", "The gap in r²SCAN is typically 20 to 30% too narrow, by our tests."], "values": {"has_imaginary_modes": false, "highest_frequency_cm-1": 1563, "optical_frequencies_at_gamma_cm-1": [61, 83, 89, 89, 123, 123, 236, 236, 360, 477, 667, 667, 696, 726, 726, 973, 973, 986, 986, 1003, 1076, 1405, 1428, 1428, 1498, 1498, 1563], "frequencies_at_zone_boundary_cm-1": {"M": [43, 52, 56, 65, 68, 80, 102, 123, 129, 239, 262, 367, 477, 668, 673, 696, 725, 726, 972, 974, 986, 988, 1002, 1076, 1383, 1429, 1484, 1496, 1515, 1562], "L": [54, 59, 69, 74, 84, 86, 132, 155, 197, 202, 305, 397, 409, 665, 670, 686, 728, 729, 972, 974, 983, 986, 1016, 1078, 1403, 1421, 1447, 1511, 1529, 1556], "A": [56, 56, 66, 71, 79, 79, 133, 133, 196, 196, 310, 388, 415, 663, 663, 687, 729, 729, 972, 972, 984, 984, 1020, 1090, 1405, 1405, 1483, 1510, 1510, 1559]}, "dispersion_cm-1": {"(ζ, 0, 0)": {"ζ = 0": [0, 0, 0, 61, 83, 89, 89, 123, 160, 236, 264, 360, 477, 667, 667, 696, 726, 726, 973, 973, 986, 987, 1003, 1076, 1405, 1428, 1483, 1498, 1498, 1563], "ζ = 1/4*": [25, 34, 54, 66, 74, 81, 85, 123, 150, 237, 263, 364, 477, 668, 670, 696, 725, 726, 973, 974, 986, 988, 1002, 1076, 1393, 1428, 1482, 1497, 1508, 1563], "ζ = 1/2": [43, 52, 56, 65, 68, 80, 102, 123, 129, 239, 262, 367, 477, 668, 673, 696, 725, 726, 972, 974, 986, 988, 1002, 1076, 1383, 1429, 1484, 1496, 1515, 1562]}, "(ζ, ζ, 0)": {"ζ = 0": [0, 0, 0, 61, 83, 89, 89, 123, 160, 236, 264, 360, 477, 667, 667, 696, 726, 726, 973, 973, 986, 987, 1003, 1076, 1405, 1428, 1483, 1498, 1498, 1563], "ζ = 1/3*": [48, 52, 52, 73, 75, 75, 102, 124, 124, 250, 250, 368, 477, 671, 671, 696, 725, 725, 973, 973, 988, 988, 1002, 1076, 1381, 1450, 1450, 1513, 1513, 1562], "ζ = 1/2": [43, 52, 56, 65, 68, 80, 102, 123, 129, 239, 262, 367, 477, 668, 673, 696, 725, 726, 972, 974, 986, 988, 1002, 1076, 1383, 1429, 1484, 1496, 1515, 1562]}, "(0, 0, ζ)": {"ζ = 0": [0, 0, 0, 61, 89, 89, 109, 123, 123, 236, 236, 360, 506, 667, 667, 696, 726, 726, 973, 973, 986, 986, 1039, 1076, 1428, 1428, 1488, 1498, 1498, 1563], "ζ = 1/4": [31, 31, 59, 67, 85, 85, 125, 125, 205, 220, 220, 374, 474, 665, 665, 692, 728, 728, 972, 972, 985, 985, 1028, 1085, 1416, 1416, 1486, 1505, 1505, 1561], "ζ = 1/2": [56, 56, 66, 71, 79, 79, 133, 133, 196, 196, 310, 388, 415, 663, 663, 687, 729, 729, 972, 972, 984, 984, 1020, 1090, 1405, 1405, 1483, 1510, 1510, 1559]}}, "density_of_states": {"bin_width_cm-1": 100, "percent_of_modes": [21, 8, 8, 4, 3, 0, 10, 7, 0, 13, 7, 0, 0, 1, 10, 10]}, "mean_frequency_cm-1": 684, "mean_frequency_by_element_cm-1": {"Rb": 73, "Mg": 281, "Fe": 238, "H": 1029}, "debye_temperature_of_the_mean_frequency_K": 1311, "widest_gap_cm-1": 291, "branch_groups": [{"branches": 11, "range_cm-1": [0, 310], "kinetic_energy_percent": {"Rb": 55, "Fe": 24, "Mg": 20}}, {"branches": 1, "range_cm-1": [360, 398], "kinetic_energy_percent": {"H": 100}}, {"branches": 1, "range_cm-1": [408, 506], "kinetic_energy_percent": {"Mg": 75, "Fe": 22}}, {"branches": 2, "range_cm-1": [663, 673], "kinetic_energy_percent": {"H": 99}}, {"branches": 1, "range_cm-1": [686, 696], "kinetic_energy_percent": {"H": 100}}, {"branches": 2, "range_cm-1": [725, 729], "kinetic_energy_percent": {"H": 96}}, {"branches": 2, "range_cm-1": [972, 974], "kinetic_energy_percent": {"H": 100}}, {"branches": 2, "range_cm-1": [983, 988], "kinetic_energy_percent": {"H": 99}}, {"branches": 1, "range_cm-1": [1002, 1039], "kinetic_energy_percent": {"H": 96}}, {"branches": 1, "range_cm-1": [1074, 1090], "kinetic_energy_percent": {"H": 98}}, {"branches": 3, "range_cm-1": [1381, 1488], "kinetic_energy_percent": {"H": 97}}, {"branches": 2, "range_cm-1": [1496, 1529], "kinetic_energy_percent": {"H": 100}}, {"branches": 1, "range_cm-1": [1555, 1563], "kinetic_energy_percent": {"H": 100}}], "zero_point_energy_meV_per_atom": 127.1, "vibrational_free_energy_meV_per_atom": {"50 K": 127, "100 K": 124, "200 K": 113, "298 K": 98, "600 K": 25, "1000 K": -118}, "vibrational_entropy_J_per_K_mol_atoms": {"50 K": 2.9, "100 K": 7.0, "200 K": 13.0, "298 K": 17.6, "600 K": 28.7, "1000 K": 39.3}, "isochoric_heat_capacity_J_per_K_mol_atoms": {"50 K": 4.5, "100 K": 7.2, "200 K": 10.2, "298 K": 12.9, "600 K": 19.0, "1000 K": 22.2}, "isochoric_specific_heat_at_298_K_J_per_g_K": 0.503, "mean_on_site_force_constant_N_per_m": {"Rb": 31, "Mg": 153, "Fe": 392, "H": 71}, "rms_displacement_along_one_axis_at_298_K_Å": {"Rb": 0.149, "Mg": 0.116, "Fe": 0.107, "H": 0.175}, "rms_displacement_along_one_axis_at_0_K_Å": {"Rb": 0.055, "Mg": 0.059, "Fe": 0.047, "H": 0.142}, "rms_displacement_by_axis_at_298_K_Å": {"Rb": {"c": 0.167, "perpendicular to c": 0.139}, "Mg": {"c": 0.094, "perpendicular to c": 0.126}, "Fe": {"c": 0.09, "perpendicular to c": 0.114}, "H": {"c": 0.159, "perpendicular to c": 0.183}}}, "structure": {"cell": {"a": 6.008, "c": 4.766}, "sites": [["Rb", "2d", "1/3", "2/3", 0.2848], ["Mg", "1a", 0, 0, 0], ["Fe", "1b", 0, 0, 0.5], ["H", "6i", 0.1296, 0.8704, 0.694]], "relaxed_in": "r²SCAN", "starting_structure": "a guess, made by putting other elements into another crystal's structure, and relaxing or resizing it with learned potentials"}, "ground_state": {"method": "r²SCAN", "program": "dft", "energy_above_hull_meV_per_atom": 0, "magnetic_order": "none"}, "notes_on_the_results": {"notes": ["The optical frequencies at Γ are without the shift of the longitudinal modes, which takes none above the highest.", "The zone's boundary is listed only where a wave doubles the cell. The softest mode there has 60% of its kinetic energy on Rb, 27% on Fe and 11% on Mg, and moves the atoms mostly along c."]}, "run_times": {"this_property": ["r²SCAN single point (10 atoms, 288 k-points): 13 s on 4 vCPUs (Intel Xeon).", "r²SCAN single point, 47 runs: from 5 s (10 atoms, 288 k-points) to 1.7 min (40 atoms, 72 k-points) on 16 vCPUs, summing to 19 min.", "r²SCAN DFPT permittivity and Born charges with their ground state (10 atoms, 150 k-points, further k-points of its own for the field's response): 13 s on 16 vCPUs (Intel Xeon).", "phonopy, phonon spectrum and thermal properties from given force constants (10 atoms): 5 s on 4 vCPUs (Intel Xeon).", "phonopy, phonon density of states from given force constants (10 atoms): 4 s on 4 vCPUs (Intel Xeon).", "phonopy, phonon dispersion from given force constants (10 atoms): 2 s on 4 vCPUs (Intel Xeon).", "Together these used 5.1 vCPU-hours."]}}